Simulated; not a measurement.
{"material": "C2/c Nb₂O₅(111) on P2₁/m Zn₃Mo₂O₉(10-2)", "family": "junctions of semiconductors and insulators", "design": {"substrate": "Zn3Mo2O9", "film": "Nb2O5", "fit": 1}, "method": "One abrupt interface between two stoichiometric slabs in vacuum, at 0 K, with the film strained to the substrate. Indices are on the axes of each space group's standard setting. Each crystal was relaxed beforehand in r²SCAN+rVV10 in VASP. The learned potential PET-MAD ranked its faces and endings, and with D3 chose the arrangement, and but for magnetic metals and some other magnets set the film's thinning and inner displacements and each slab's far face, which DFT holds as they are. r²SCAN+rVV10 in our DFT code (PAW, 480 eV, dipole correction) relaxed up to 6 Å on each side of the interface, and the same atoms of each slab alone, for up to three pairs of endings. The values are those of the pair with the highest work of separation less the cost of its two cuts, which is the potential's less what the bare slabs gain in DFT. Band edges are those of the unstrained bulk crystals in HSE06, plus any spin–orbit shift from r²SCAN in VASP, lined up by the atoms' potentials in each slab's middle, and followed to the interface along any field there.", "check_against_measurements": {"summary": "The valence offsets were compared with published measurements on 103 pairs, whatever face was measured, and the conduction offsets on 40, many of them derived from measured gaps. They were 0.91 and 0.93 eV off (root mean square). Half of the valence offsets were within 0.38 eV, but 19 missed by over 1 eV, and the worst by 3.9 eV. Sorted afterwards, those with a face that is said to be made neutral by a partly filled plane, or with a warning of a field, did no better than predicting no change, and those with a gap of over 6 eV were about 1.2 eV off. The work and the dipole are unchecked. About a fifth of the library was added after this comparison: most of its magnets, ordered alloys and semimetals, every crystal of over 24 atoms, and those with Pr, Nd or a noble gas.", "properties": {"valence offset": {"bar": "missed, with a mean error in a change of 0.92 eV, against a bar of 0.35 and 1.76 for predicting no change", "least_change_taken_as_resolved": "0.95 eV"}, "conduction offset": {"bar": "missed, with a mean error in a change of 0.70 eV, against a bar of 0.35 and 1.42 for predicting no change", "least_change_taken_as_resolved": "0.95 eV"}}}, "known_limit": "Our DFT code often warns that a k-mesh, which is shifted off Γ, lacks the crystal's symmetry. For 107 bulk crystals with that warning, the HSE06 gaps were within 0.1 eV of VASP's. Its effect on the slabs is untested.", "warnings": ["Only those faces of Zn₃Mo₂O₉ that have small cells were tried, so it may have one of lower energy.", "Nothing tests how far the two crystals would react in time, or whether this interface could be grown. Other faces, endings or oxygen contents can give very different values."], "caution": "Some of these results are doubtful; see the notes after them.", "substrate": {"formula": "Zn3Mo2O9", "space_group": "P2_1/m", "lattice_lengths_A": [7.721, 7.091, 8.348], "face": "(10-2)", "cells_in_the_ending": 1, "outer_planes_before_relaxing": "O₃, Zn at 0.4 Å, MoO at 1.1 Å, MoO₅ at 1.7 Å (the cut goes through a plane of ZnO₆, and leaves it partly filled, with O₃)", "on_the_relaxed_bare_face": "each element's outermost atom lies at a depth of 0.0 Å for O, 0.4 Å for Zn and 0.8 Å for Mo", "hse06_gap_eV": 4.4, "r2scan_rvv10_gap_without_spin_orbit_coupling_eV": 3.17, "spin_orbit_coupling_included": true, "bare_ionisation_energy_eV": 7.97, "bare_electron_affinity_eV": 3.56}, "film": {"formula": "Nb2O5", "space_group": "C2/c", "lattice_lengths_A": [12.77, 4.868, 5.545], "face": "(111)", "cells_in_the_ending": 1, "outer_planes_before_relaxing": "O₂, O₂ at 0.7 Å, Nb₂ at 0.9 Å, O₂ at 1.3 Å", "on_the_relaxed_bare_face": "each element's outermost atom lies at a depth of 0.0 Å for O and 0.9 Å for Nb", "note": "The lattice lengths are the unstrained crystal's, and the bare levels the strained film's.", "hse06_gap_eV": 4.11, "r2scan_rvv10_gap_without_spin_orbit_coupling_eV": 3.09, "spin_orbit_coupling_included": true, "bare_ionisation_energy_eV": 8.43, "bare_electron_affinity_eV": 4.32}, "fit": "2 cells of Nb₂O₅(111) on 1 of Zn₃Mo₂O₉(10-2), with [01-1] along [010], in 97.7 Å² and 308 atoms; the film is strained by +2.1% and −4.9% in the plane and +0.3% along its normal", "values": {"valence_offset_eV": -0.81, "conduction_offset_eV": -1.11, "work_of_separation_J_per_m2": 0.69, "shortest_distance_across_A": 1.97, "interface_dipole_eV": -0.35, "alignment": "staggered (type II), with the lower conduction edge in Nb₂O₅ and the higher valence edge in Zn₃Mo₂O₉"}, "standard_errors": {}, "definitions": {"valence_offset_eV": "The film's valence edge less the substrate's.", "conduction_offset_eV": "The film's conduction edge less the substrate's.", "work_of_separation_J_per_m2": "The energy to part the interface into two relaxed slabs, with the film still strained.", "shortest_distance_across_A": "The shortest distance between an atom of the substrate and one of the film.", "interface_dipole_eV": "How far joining raises the film's levels against the substrate's, from where a common vacuum level puts them."}, "search": ["the learned potential PET-MAD, with D3's dispersion, relaxed 32 placings, and has a work of separation of 0.69 J/m² for this one", "Zn₃Mo₂O₉ ends, before relaxing and in one cell of its face, in O₃, Zn at 0.4 Å, MoO at 1.1 Å, MoO₅ at 1.7 Å (the cut goes through a plane of ZnO₆, and leaves it partly filled, with O₃)", "Nb₂O₅ ends, before relaxing and in one cell of its face, in O₂, O₂ at 0.7 Å, Nb₂ at 0.9 Å, O₂ at 1.3 Å"], "other_endings": [], "bonding": "shortest distance across 1.97 Å (O–Zn, the film's atom first); contacts within 1.17 times their covalent radii and 0.7 Å of both atoms' shortest: O–Zn 3.1 per nm² at 1.97–2.09 Å, Nb–O 2.0 per nm² at 2.06–2.08 Å", "structure": {"cell_A": [[7.091, 0.0, 0.0], [0.0, 13.782, 0.0], [0.0, 0.0, 53.76]], "symbols": "O O O Zn Mo O Mo O O O O O Zn Zn Zn Zn O O O O O Mo O Mo Zn O O O O O O Zn Mo O Mo O O O O O Zn Zn Zn Zn O O O O O Mo O Mo Zn O O O O O O Zn Mo O Mo O O O O O Zn Zn Zn Zn O O O O O Mo O Mo Zn O O O O O O Zn Mo O Mo O O O O O Zn Zn Zn Zn O O O O O Mo O Mo Zn O O O O O O Zn Mo O Mo O O O O O Zn Zn Zn Zn O O O O O Mo O Mo Zn O O O O O O O Nb Nb O O Nb Nb O O O O O O O O Nb Nb O O Nb Nb O O O O O O O O Nb Nb O O Nb Nb O O O O O O O O Nb Nb O O Nb Nb O O O O O O O O Nb Nb O O Nb Nb O O O O O O O O Nb Nb O O Nb Nb O O O O O O O O Nb Nb O O Nb Nb O O O O O O O O Nb Nb O O Nb Nb O O O O O O O O Nb Nb O O Nb Nb O O O O O O O O Nb Nb O O Nb Nb O O O O O O O O Nb Nb O O Nb Nb O O O O O O O O Nb Nb O O Nb Nb O O O O", "substrate_atoms": 140, "positions_from_the_learned_potential_A": [[1.78, 5.53, 6.56], [0.22, 9.21, 6.6], [3.32, 9.2, 6.61], [5.31, 9.26, 7.04], [1.77, 9.64, 7.4], [1.77, 11.38, 7.61], [1.77, 4.7, 8.02], [5.31, 10.93, 7.99], [5.32, 7.66, 8.13], [1.77, 0.93, 8.24], [0.22, 3.72, 8.13], [3.33, 3.72, 8.14], [5.32, 3.9, 8.59], [3.45, 1.57, 8.72], [0.09, 1.56, 8.72], [1.77, 12.88, 8.82], [6.75, 13.19, 9.04], [3.89, 13.2, 9.04], [5.32, 2.02, 9.05], [1.77, 8.94, 9.02], [1.77, 5.91, 9.3], [5.32, 12.17, 9.24], [5.32, 5.36, 9.81], [5.32, 7.13, 9.8], [1.77, 7.54, 10.36], [1.77, 11.95, 10.59], [6.75, 7.73, 10.65], [3.89, 7.73, 10.65], [0.32, 1.89, 10.8], [3.23, 1.89, 10.81], [5.31, 11.39, 10.82], [5.32, 2.0, 11.03], [1.77, 2.42, 11.68], [1.77, 4.17, 11.73], [1.77, 11.23, 12.18], [5.32, 3.55, 12.21], [5.32, 0.52, 12.27], [1.77, 7.42, 12.34], [0.34, 10.19, 12.4], [3.2, 10.19, 12.4], [5.32, 10.49, 12.54], [3.55, 8.04, 12.79], [0.0, 8.04, 12.79], [1.77, 5.6, 13.03], [6.75, 5.89, 13.17], [3.89, 5.89, 13.17], [5.32, 8.66, 13.24], [1.77, 1.79, 13.31], [1.77, 12.53, 13.36], [5.32, 4.86, 13.39], [5.32, 11.92, 13.86], [5.32, 13.68, 13.91], [1.77, 0.28, 14.55], [1.77, 4.67, 14.74], [6.75, 0.47, 14.8], [3.89, 0.47, 14.8], [0.34, 8.34, 14.93], [3.21, 8.34, 14.93], [5.32, 4.14, 14.99], [5.32, 8.53, 15.18], [1.77, 8.91, 15.81], [1.77, 10.67, 15.86], [1.77, 3.95, 16.34], [5.32, 10.06, 16.36], [5.32, 7.02, 16.42], [1.77, 0.15, 16.49], [0.34, 2.92, 16.56], [3.2, 2.92, 16.56], [5.32, 3.21, 16.7], [3.55, 0.77, 16.94], [0.0, 0.77, 16.94], [1.77, 12.11, 17.19], [6.75, 12.4, 17.32], [3.89, 12.4, 17.32], [5.32, 1.39, 17.39], [1.77, 8.29, 17.46], [1.77, 5.26, 17.52], [5.32, 11.36, 17.55], [5.32, 4.65, 18.02], [5.32, 6.41, 18.07], [1.77, 6.79, 18.7], [1.77, 11.18, 18.89], [6.75, 6.98, 18.96], [3.89, 6.98, 18.96], [0.34, 1.06, 19.08], [3.21, 1.06, 19.08], [5.32, 10.64, 19.15], [5.32, 1.26, 19.34], [1.77, 1.63, 19.97], [1.77, 3.4, 20.02], [1.77, 10.46, 20.49], [5.32, 2.79, 20.52], [5.32, 13.53, 20.58], [1.77, 6.66, 20.65], [0.34, 9.43, 20.71], [3.2, 9.43, 20.71], [5.32, 9.72, 20.85], [3.55, 7.27, 21.1], [0.0, 7.27, 21.1], [1.77, 4.83, 21.34], [6.75, 5.12, 21.48], [3.89, 5.12, 21.48], [5.32, 7.89, 21.55], [1.77, 1.02, 21.62], [1.8, 11.73, 21.71], [5.31, 4.09, 21.71], [5.36, 11.16, 22.14], [5.35, 12.91, 22.21], [1.83, 13.27, 22.93], [1.98, 3.7, 22.9], [6.83, 13.47, 23.01], [3.91, 13.43, 23.14], [0.33, 8.12, 23.15], [3.17, 7.73, 23.28], [5.26, 3.35, 23.3], [5.29, 7.89, 23.47], [1.74, 8.27, 24.21], [1.86, 9.92, 24.86], [1.78, 3.08, 24.54], [4.98, 9.46, 24.54], [5.7, 6.21, 24.34], [1.81, 13.22, 24.94], [0.35, 2.05, 24.61], [3.21, 2.19, 25.15], [5.34, 2.48, 25.09], [3.66, 0.0, 25.26], [7.06, 0.04, 25.11], [1.7, 11.51, 25.98], [6.62, 11.7, 25.23], [3.84, 11.72, 25.98], [5.38, 0.65, 25.66], [1.45, 7.21, 25.54], [1.48, 4.47, 25.52], [5.28, 10.69, 25.74], [5.7, 4.03, 26.22], [5.42, 5.77, 26.02], [1.85, 5.84, 26.88], [6.27, 6.98, 27.07], [3.74, 6.04, 26.27], [5.8, 9.8, 27.17], [2.61, 12.86, 47.2], [3.1, 9.8, 47.01], [0.47, 11.03, 46.6], [0.81, 8.01, 46.38], [0.84, 6.0, 46.33], [4.15, 6.12, 46.1], [5.88, 6.26, 46.71], [5.53, 9.35, 45.8], [0.22, 9.5, 45.45], [3.62, 9.57, 45.39], [3.66, 7.6, 45.17], [4.21, 11.54, 44.98], [1.34, 12.73, 44.65], [1.94, 10.07, 44.42], [6.67, 10.96, 43.85], [0.1, 8.33, 43.7], [4.47, 9.5, 43.18], [5.1, 6.51, 42.95], [5.07, 11.44, 42.86], [1.36, 11.36, 42.86], [3.12, 11.72, 42.56], [2.5, 7.72, 42.41], [4.26, 7.96, 42.05], [0.57, 7.89, 42.02], [0.57, 12.86, 41.99], [1.2, 9.91, 41.64], [5.57, 11.07, 41.2], [6.05, 8.46, 41.06], [3.7, 9.34, 40.49], [4.17, 6.73, 40.35], [1.45, 7.88, 39.91], [2.07, 11.8, 39.62], [2.06, 9.86, 39.57], [5.48, 9.86, 39.51], [0.14, 10.08, 39.13], [6.59, 6.14, 39.1], [1.26, 6.36, 38.72], [4.67, 6.36, 38.67], [4.67, 11.31, 38.61], [5.28, 8.33, 38.33], [2.57, 9.48, 37.88], [3.04, 6.87, 37.74], [0.69, 7.76, 37.17], [1.16, 12.04, 37.04], [5.54, 6.3, 36.59], [6.15, 10.22, 36.31], [6.15, 8.27, 36.26], [2.48, 8.28, 36.2], [4.23, 8.49, 35.81], [3.59, 11.45, 35.79], [5.34, 11.67, 35.41], [1.67, 11.67, 35.35], [1.66, 9.72, 35.3], [2.28, 6.75, 35.01], [6.65, 7.9, 34.57], [0.03, 12.18, 34.43], [4.77, 6.17, 33.86], [5.24, 10.45, 33.72], [2.53, 11.61, 33.28], [3.15, 8.67, 33.01], [3.14, 6.75, 32.95], [6.55, 6.69, 32.89], [1.23, 6.9, 32.51], [0.57, 9.86, 32.44], [2.32, 10.13, 32.1], [5.73, 10.09, 32.04], [5.72, 8.13, 32.0], [6.34, 12.02, 31.67], [3.64, 6.31, 31.26], [4.11, 10.56, 31.09], [1.73, 11.5, 30.48], [2.18, 8.79, 30.53], [6.63, 9.95, 29.81], [0.04, 7.04, 29.73], [0.13, 11.83, 29.42], [3.53, 12.06, 29.5], [5.3, 12.14, 29.03], [4.66, 8.16, 28.92], [6.48, 8.42, 28.58], [2.77, 8.63, 28.86], [2.67, 6.52, 28.67], [3.2, 10.45, 28.47], [0.8, 11.75, 27.77], [1.2, 8.67, 27.82], [2.61, 5.97, 47.2], [3.1, 2.91, 47.01], [0.47, 4.14, 46.6], [0.81, 1.12, 46.38], [0.84, 12.89, 46.33], [4.15, 13.01, 46.1], [5.88, 13.15, 46.71], [5.53, 2.46, 45.8], [0.22, 2.61, 45.45], [3.62, 2.68, 45.39], [3.66, 0.71, 45.17], [4.21, 4.64, 44.98], [1.34, 5.84, 44.65], [1.94, 3.18, 44.42], [6.67, 4.07, 43.85], [0.1, 1.44, 43.7], [4.47, 2.61, 43.18], [5.1, 13.4, 42.95], [5.07, 4.55, 42.86], [1.36, 4.47, 42.86], [3.12, 4.83, 42.56], [2.5, 0.83, 42.41], [4.26, 1.07, 42.05], [0.57, 1.0, 42.02], [0.57, 5.97, 41.99], [1.2, 3.02, 41.64], [5.57, 4.18, 41.2], [6.05, 1.57, 41.06], [3.7, 2.45, 40.49], [4.17, 13.62, 40.35], [1.45, 0.99, 39.91], [2.07, 4.91, 39.62], [2.06, 2.96, 39.57], [5.48, 2.97, 39.51], [0.14, 3.19, 39.13], [6.59, 13.03, 39.1], [1.26, 13.25, 38.72], [4.67, 13.25, 38.67], [4.67, 4.42, 38.61], [5.28, 1.44, 38.33], [2.57, 2.59, 37.88], [3.04, 13.77, 37.74], [0.69, 0.87, 37.17], [1.16, 5.14, 37.04], [5.54, 13.19, 36.59], [6.15, 3.32, 36.31], [6.15, 1.38, 36.26], [2.48, 1.38, 36.2], [4.23, 1.6, 35.81], [3.59, 4.56, 35.79], [5.34, 4.77, 35.41], [1.67, 4.78, 35.35], [1.66, 2.83, 35.3], [2.28, 13.64, 35.01], [6.65, 1.01, 34.57], [0.03, 5.29, 34.43], [4.77, 13.06, 33.86], [5.24, 3.56, 33.72], [2.53, 4.72, 33.28], [3.17, 1.74, 32.94], [3.15, 13.6, 32.92], [6.56, 13.53, 32.86], [1.23, 0.01, 32.49], [0.59, 2.9, 32.46], [2.33, 3.25, 32.11], [5.74, 3.14, 32.07], [5.72, 1.2, 31.95], [6.33, 5.12, 31.74], [3.64, 13.19, 31.21], [4.12, 3.64, 31.09], [1.75, 4.55, 30.59], [2.3, 1.89, 30.29], [6.63, 3.06, 30.01], [0.03, 0.06, 29.66], [0.06, 5.14, 29.68], [3.5, 5.11, 29.6], [5.26, 5.2, 29.13], [4.84, 1.55, 28.39], [6.63, 1.61, 28.85], [2.83, 1.76, 28.61], [2.9, 13.51, 28.52], [3.14, 3.65, 28.38], [0.65, 4.84, 28.05], [1.06, 1.78, 27.7]], "relaxed_positions_A": [[1.78, 5.53, 6.56], [0.22, 9.21, 6.6], [3.32, 9.2, 6.61], [5.31, 9.26, 7.04], [1.77, 9.64, 7.4], [1.77, 11.38, 7.61], [1.77, 4.7, 8.02], [5.31, 10.93, 7.99], [5.32, 7.66, 8.13], [1.77, 0.93, 8.24], [0.22, 3.72, 8.13], [3.33, 3.72, 8.14], [5.32, 3.9, 8.59], [3.45, 1.57, 8.72], [0.09, 1.56, 8.72], [1.77, 12.88, 8.82], [6.75, 13.19, 9.04], [3.89, 13.2, 9.04], [5.32, 2.02, 9.05], [1.77, 8.94, 9.02], [1.77, 5.91, 9.3], [5.32, 12.17, 9.24], [5.32, 5.36, 9.81], [5.32, 7.13, 9.8], [1.77, 7.54, 10.36], [1.77, 11.95, 10.59], [6.75, 7.73, 10.65], [3.89, 7.73, 10.65], [0.32, 1.89, 10.8], [3.23, 1.89, 10.81], [5.31, 11.39, 10.82], [5.32, 2.0, 11.03], [1.77, 2.42, 11.68], [1.77, 4.17, 11.73], [1.77, 11.23, 12.18], [5.32, 3.55, 12.21], [5.32, 0.52, 12.27], [1.77, 7.42, 12.34], [0.34, 10.19, 12.4], [3.2, 10.19, 12.4], [5.32, 10.49, 12.54], [3.55, 8.04, 12.79], [0.0, 8.04, 12.79], [1.77, 5.6, 13.03], [6.75, 5.89, 13.17], [3.89, 5.89, 13.17], [5.32, 8.66, 13.24], [1.77, 1.79, 13.31], [1.77, 12.53, 13.36], [5.32, 4.86, 13.39], [5.32, 11.92, 13.86], [5.32, 13.68, 13.91], [1.77, 0.28, 14.55], [1.77, 4.67, 14.74], [6.75, 0.47, 14.8], [3.89, 0.47, 14.8], [0.34, 8.34, 14.93], [3.21, 8.34, 14.93], [5.32, 4.14, 14.99], [5.32, 8.53, 15.18], [1.77, 8.91, 15.81], [1.77, 10.67, 15.86], [1.77, 3.95, 16.34], [5.32, 10.06, 16.36], [5.32, 7.02, 16.42], [1.77, 0.15, 16.49], [0.34, 2.92, 16.56], [3.2, 2.92, 16.56], [5.32, 3.21, 16.7], [3.55, 0.77, 16.94], [0.0, 0.77, 16.94], [1.77, 12.11, 17.19], [6.75, 12.4, 17.32], [3.89, 12.4, 17.32], [5.32, 1.39, 17.39], [1.77, 8.29, 17.46], [1.77, 5.26, 17.52], [5.32, 11.36, 17.55], [5.32, 4.65, 18.02], [5.32, 6.41, 18.07], [1.77, 6.79, 18.7], [1.77, 11.18, 18.89], [6.75, 6.98, 18.96], [3.89, 6.98, 18.96], [0.34, 1.06, 19.08], [3.21, 1.06, 19.08], [5.32, 10.64, 19.15], [5.32, 1.26, 19.34], [1.77, 1.63, 19.97], [1.77, 3.4, 20.02], [1.77, 10.46, 20.49], [5.32, 2.79, 20.52], [5.32, 13.53, 20.58], [1.77, 6.66, 20.65], [0.34, 9.43, 20.71], [3.2, 9.43, 20.71], [5.32, 9.72, 20.85], [3.55, 7.27, 21.1], [0.0, 7.27, 21.1], [1.77, 4.83, 21.34], [6.75, 5.12, 21.48], [3.89, 5.12, 21.48], [5.32, 7.89, 21.55], [1.77, 1.02, 21.62], [1.79, 11.73, 21.71], [5.31, 4.09, 21.71], [5.35, 11.16, 22.16], [5.35, 12.91, 22.21], [1.83, 13.28, 22.91], [2.0, 3.69, 22.89], [6.82, 13.47, 23.03], [3.92, 13.45, 23.15], [0.33, 8.14, 23.16], [3.16, 7.73, 23.28], [5.26, 3.36, 23.31], [5.29, 7.91, 23.47], [1.74, 8.29, 24.21], [1.88, 9.93, 24.87], [1.78, 3.09, 24.53], [4.97, 9.44, 24.6], [5.69, 6.22, 24.35], [1.81, 13.24, 24.94], [0.35, 2.06, 24.6], [3.21, 2.19, 25.16], [5.35, 2.48, 25.08], [3.67, 0.01, 25.25], [7.05, 0.06, 25.1], [1.68, 11.53, 25.96], [6.63, 11.7, 25.26], [3.85, 11.73, 26.0], [5.39, 0.67, 25.71], [1.45, 7.23, 25.55], [1.46, 4.49, 25.51], [5.28, 10.69, 25.77], [5.69, 4.05, 26.23], [5.44, 5.79, 26.04], [1.84, 5.85, 26.86], [6.3, 7.0, 27.09], [3.75, 6.07, 26.32], [5.8, 9.83, 27.23], [2.62, 12.86, 47.19], [3.11, 9.81, 46.99], [0.48, 11.04, 46.58], [0.82, 8.02, 46.37], [0.84, 6.0, 46.31], [4.15, 6.12, 46.09], [5.89, 6.26, 46.7], [5.54, 9.35, 45.78], [0.23, 9.5, 45.44], [3.63, 9.57, 45.38], [3.67, 7.6, 45.15], [4.22, 11.54, 44.96], [1.34, 12.74, 44.64], [1.95, 10.08, 44.41], [6.68, 10.97, 43.83], [0.1, 8.34, 43.68], [4.47, 9.5, 43.17], [5.11, 6.52, 42.94], [5.08, 11.45, 42.85], [1.37, 11.36, 42.84], [3.12, 11.73, 42.54], [2.5, 7.73, 42.4], [4.27, 7.96, 42.03], [0.58, 7.9, 42.0], [0.57, 12.86, 41.98], [1.21, 9.92, 41.63], [5.58, 11.07, 41.18], [6.06, 8.46, 41.04], [3.7, 9.34, 40.47], [4.17, 6.73, 40.34], [1.46, 7.89, 39.89], [2.08, 11.8, 39.61], [2.07, 9.86, 39.56], [5.49, 9.86, 39.5], [0.15, 10.08, 39.11], [6.6, 6.14, 39.09], [1.26, 6.36, 38.71], [4.68, 6.36, 38.65], [4.68, 11.31, 38.6], [5.29, 8.33, 38.31], [2.57, 9.49, 37.87], [3.05, 6.88, 37.73], [0.7, 7.76, 37.16], [1.16, 12.04, 37.02], [5.54, 6.3, 36.58], [6.16, 10.22, 36.29], [6.15, 8.28, 36.24], [2.48, 8.28, 36.18], [4.23, 8.5, 35.8], [3.59, 11.45, 35.77], [5.35, 11.67, 35.39], [1.67, 11.67, 35.33], [1.67, 9.73, 35.28], [2.28, 6.75, 34.99], [6.66, 7.9, 34.55], [0.04, 12.19, 34.41], [4.78, 6.18, 33.84], [5.25, 10.46, 33.71], [2.54, 11.61, 33.26], [3.16, 8.68, 33.0], [3.16, 6.77, 32.93], [6.56, 6.68, 32.86], [1.23, 6.91, 32.51], [0.56, 9.85, 32.44], [2.31, 10.14, 32.08], [5.72, 10.07, 32.01], [5.69, 8.11, 31.98], [6.34, 12.02, 31.67], [3.63, 6.31, 31.24], [4.11, 10.58, 31.08], [1.73, 11.48, 30.49], [2.18, 8.79, 30.53], [6.61, 9.95, 29.85], [0.03, 7.04, 29.76], [0.11, 11.82, 29.43], [3.53, 12.04, 29.48], [5.29, 12.14, 29.01], [4.65, 8.14, 28.9], [6.47, 8.41, 28.59], [2.76, 8.61, 28.86], [2.63, 6.51, 28.68], [3.2, 10.44, 28.46], [0.81, 11.74, 27.79], [1.19, 8.7, 27.82], [2.62, 5.97, 47.19], [3.11, 2.92, 46.99], [0.48, 4.14, 46.58], [0.82, 1.12, 46.37], [0.84, 12.9, 46.31], [4.15, 13.01, 46.09], [5.89, 13.15, 46.7], [5.54, 2.46, 45.78], [0.23, 2.61, 45.44], [3.63, 2.68, 45.38], [3.67, 0.71, 45.15], [4.22, 4.65, 44.96], [1.34, 5.84, 44.64], [1.95, 3.18, 44.41], [6.68, 4.08, 43.83], [0.1, 1.44, 43.68], [4.47, 2.61, 43.17], [5.11, 13.41, 42.94], [5.08, 4.56, 42.85], [1.37, 4.47, 42.84], [3.12, 4.83, 42.54], [2.5, 0.84, 42.4], [4.27, 1.07, 42.03], [0.58, 1.01, 42.0], [0.57, 5.97, 41.98], [1.21, 3.02, 41.63], [5.58, 4.18, 41.18], [6.06, 1.57, 41.04], [3.7, 2.45, 40.47], [4.17, 13.62, 40.34], [1.46, 1.0, 39.89], [2.08, 4.91, 39.61], [2.07, 2.97, 39.56], [5.49, 2.97, 39.5], [0.15, 3.19, 39.11], [6.6, 13.03, 39.09], [1.26, 13.25, 38.71], [4.68, 13.25, 38.65], [4.68, 4.42, 38.6], [5.29, 1.44, 38.31], [2.57, 2.6, 37.87], [3.05, 13.77, 37.73], [0.7, 0.87, 37.16], [1.16, 5.15, 37.02], [5.54, 13.19, 36.58], [6.16, 3.33, 36.29], [6.15, 1.39, 36.24], [2.48, 1.39, 36.18], [4.23, 1.61, 35.8], [3.59, 4.56, 35.77], [5.35, 4.78, 35.39], [1.67, 4.78, 35.33], [1.67, 2.84, 35.28], [2.28, 13.64, 34.99], [6.66, 1.01, 34.55], [0.04, 5.3, 34.41], [4.78, 13.07, 33.84], [5.25, 3.57, 33.71], [2.54, 4.72, 33.26], [3.19, 1.76, 32.93], [3.16, 13.61, 32.89], [6.57, 13.52, 32.83], [1.24, 0.02, 32.49], [0.58, 2.89, 32.45], [2.32, 3.25, 32.1], [5.73, 3.13, 32.05], [5.7, 1.19, 31.94], [6.33, 5.12, 31.73], [3.65, 13.19, 31.2], [4.12, 3.65, 31.08], [1.74, 4.53, 30.59], [2.3, 1.89, 30.29], [6.62, 3.06, 30.02], [0.03, 0.05, 29.7], [0.07, 5.14, 29.67], [3.49, 5.08, 29.57], [5.26, 5.21, 29.12], [4.83, 1.52, 28.43], [6.62, 1.6, 28.86], [2.82, 1.73, 28.61], [2.87, 13.5, 28.52], [3.13, 3.63, 28.37], [0.64, 4.83, 28.04], [1.05, 1.76, 27.72]], "largest_force_eV_per_A": 0.018}, "notes_on_the_results": {"warnings": ["Zn₃Mo₂O₉'s bare levels, and so the dipole, are those of its partly filled plane, and may be far from a real surface's. So may the line-up, where the crystals hardly bond."]}, "run_times": ["structure search with the learned potential PET-MAD and D3 (308 atoms): 2,149 s on 16 vCPUs (AMD EPYC).", "r²SCAN+rVV10 potentials and edges of a bulk crystal in our DFT code, 2 runs (14 to 28 atoms): 8 to 9 s each on 16 vCPUs (AMD EPYC, Intel Xeon).", "HSE06 band edges of a bulk crystal in our DFT code (28 atoms): 12 s on 60 vCPUs (AMD EPYC).", "HSE06 band edges of a bulk crystal in our DFT code (14 atoms): 19 s on 16 vCPUs (Intel Xeon).", "r²SCAN+rVV10 relaxation of a slab in our DFT code, 3 runs (140 to 308 atoms): 134 to 872 s each on 16 vCPUs (AMD EPYC, Intel Xeon).", "r²SCAN+rVV10 single point of a slab in our DFT code (308 atoms): 228 s on 60 vCPUs (AMD EPYC).", "r²SCAN+rVV10 single point of a slab in our DFT code, 2 runs (140 to 168 atoms): 67 to 156 s each on 16 vCPUs (AMD EPYC)."]}